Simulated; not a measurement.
{"material": "P-6m2 TaN(10-10) on R-3m RbSmS₂(10-14)", "family": "metals on semiconductors and insulators", "design": {"substrate": "RbSmS2", "film": "TaN P-6m2", "fit": 1}, "method": "One abrupt interface between two stoichiometric slabs in vacuum, at 0 K, with the film strained to the substrate. Indices are on the axes of each space group's standard setting. Each crystal was relaxed beforehand in r²SCAN+rVV10 in VASP. The learned potential PET-MAD ranked its faces and endings, and with D3 chose the arrangement, and but for magnetic metals and some other magnets set the film's thinning and inner displacements and each slab's far face, which DFT holds as they are. r²SCAN+rVV10 in our DFT code (PAW, 480 eV, dipole correction) relaxed up to 6 Å on each side of the interface, and the same atoms of each slab alone, for up to three pairs of endings. The values are those of the pair with the highest work of separation less the cost of its two cuts, which is the potential's less what the bare slabs gain in DFT. Band edges are those of the unstrained bulk crystals in HSE06, plus any spin–orbit shift from r²SCAN in VASP, lined up by the atoms' potentials in each slab's middle, and followed to the interface along any field there.", "check_against_measurements": {"summary": "The barriers were compared with published measurements on 249 pairs, whatever face was measured and with a pair's two barriers related by its measured gap, and were 0.45 eV off for electrons and 0.53 for holes (root mean square), with the largest misses on wide gaps. Their differences between two substrates under one metal beat predicting none, though for electrons only narrowly without the gaps of over 5 eV, but those between two metals on one substrate didn't: they were 0.44 eV off against 0.38, though 70% of those measured at 0.2 eV or more had the right sign. The works were compared with those of 62 pairs, mostly from liquid drops on ceramics or glass and then raised by 28% (the median by which the solid metals' calculated surface energies exceed their liquids' measured surface tensions), and were 0.76 J/m² too high on average, most of all on nitrides, SiC and diamond, and their differences were worse than predicting none (1.04 against 0.54 J/m²). The dipole is unchecked. Where two metals' barriers were calculated to differ by 0.65 eV or more, the measured difference was typically a third of that, so a ranking of metals is the calculation's, and may not hold in real contacts. The 25 electron barriers that were calculated at 0.6 eV or less, with 1.5 eV or more for holes, were 0.5 eV too low on average. About a fifth of the library was added after this comparison: most of its magnets, ordered alloys and semimetals, every crystal of over 24 atoms, and those with Pr, Nd or a noble gas. Eleven electron barriers with those metals, seven of them Cr's, were then 0.77 eV off, or 0.43 without Cr on BN, which was 2.2 eV too low. Three more were stopped unfinished.", "properties": {"electron barrier": {"bar": "missed, with an error in a change of substrate of 0.63 eV, against a bar of 0.40 and 1.31 for predicting no change", "least_change_taken_as_resolved": "0.65 eV"}, "hole barrier": {"bar": "missed, with an error in a change of substrate of 0.80 eV, against a bar of 0.40 and 1.71 for predicting no change", "least_change_taken_as_resolved": "0.8 eV"}}, "failed": {"a barrier's change between two metals on one substrate": "an error of 0.44 eV, against a bar of 0.40 and 0.38 for predicting no change", "work of separation": "an error in a change of 1.04 J/m², against a bar of 0.45 and 0.54 for predicting no change"}}, "known_limit": "Against measurements of liquid metals on crystals with a gap, this method's works of separation did worse than predicting no change. They are those of ideal, clean faces, and can be many times the measured ones, above all on diamond, SiC and nitrides. Where our DFT code holds a lanthanide's 4f shell in the core, it uses pslibrary's PAW files with an added f projector. That projector was set by agreement with VASP, so a repeat in VASP isn't wholly independent.", "warnings": ["The 4f electrons of Sm are held in the core, as for a trivalent atom, by pslibrary's PAW files with an added f projector that was set by agreement with VASP.", "Nothing tests how far the two crystals would react in time, or whether this interface could be grown. Other faces, endings or oxygen contents can give very different values."], "substrate": {"formula": "RbSmS2", "space_group": "R-3m", "lattice_lengths_A": [4.138, 4.138, 22.897], "face": "(10-14)", "cells_in_the_ending": 1, "outer_planes_before_relaxing": "RbSmS, S at 0.4 Å", "on_the_relaxed_bare_face": "each element's outermost atom lies at a depth of 0.0 Å for Rb, 0.0 Å for S and 0.4 Å for Sm", "hse06_gap_eV": 3.09, "r2scan_rvv10_gap_without_spin_orbit_coupling_eV": 2.55, "spin_orbit_coupling_included": true, "bare_ionisation_energy_eV": 5.2, "bare_electron_affinity_eV": 2.11}, "film": {"formula": "TaN", "space_group": "P-6m2", "lattice_lengths_A": [2.931, 2.931, 2.881], "face": "(10-10)", "cells_in_the_ending": 1, "outer_planes_before_relaxing": "N, Ta at 0.8 Å, N at 2.5 Å", "on_the_relaxed_bare_face": "each element's outermost atom lies at a depth of 0.0 Å for N and 0.6 Å for Ta", "note": "The lattice lengths are the unstrained crystal's, and the bare levels the strained film's.", "bare_work_function_eV": 5.43}, "fit": "9 cells of TaN(10-10) on 2 of RbSmS₂(10-14), with [0001] along [1-210], in 74.5 Å² and 138 atoms; the film is strained by +2.4% and −4.2% in the plane and +0.3% along its normal", "values": {"electron_barrier_eV": 1.47, "hole_barrier_eV": 1.62, "work_of_separation_J_per_m2": 0.84, "shortest_distance_across_A": 2.33, "interface_dipole_eV": 1.85}, "standard_errors": {}, "definitions": {"electron_barrier_eV": "The substrate's conduction edge less the Fermi level.", "hole_barrier_eV": "The Fermi level less the substrate's valence edge.", "work_of_separation_J_per_m2": "The energy to part the interface into two relaxed slabs, with the film still strained.", "shortest_distance_across_A": "The shortest distance between an atom of the substrate and one of the film.", "interface_dipole_eV": "How far joining raises the film's levels against the substrate's, from where a common vacuum level puts them."}, "search": ["the learned potential PET-MAD, with D3's dispersion, relaxed 32 placings, and has a work of separation of 0.86 J/m² for this one", "RbSmS₂ ends, before relaxing and in one cell of its face, in RbSmS, S at 0.4 Å", "TaN ends, before relaxing and in one cell of its face, in N, Ta at 0.8 Å, N at 2.5 Å", "the potential has no spin, and was given Y in place of Sm"], "other_endings": [], "bonding": "shortest distance across 2.33 Å (Ta–S, the film's atom first); contacts within 1.17 times their covalent radii and 0.7 Å of both atoms' shortest: Ta–S 1.3 per nm² at 2.33 Å, N–Sm 2.7 per nm² at 2.78–2.79 Å, N–Rb 5.4 per nm² at 3.18–3.27 Å, Ta–Rb 2.7 per nm² at 3.57 Å", "structure": {"cell_A": [[8.277, 0.0, 0.0], [0.0, 9.005, 0.0], [0.0, 0.0, 43.2]], "symbols": "S Rb Sm S S Rb Sm S S Rb Sm S S Rb Sm S S Rb Sm S S Rb Sm S S Rb Sm S S Rb Sm S S Rb Sm S S Rb Sm S S Rb Sm S S Rb Sm S Ta N Ta N Ta N Ta N Ta N Ta N Ta N Ta N Ta N Ta N Ta N Ta N Ta N Ta N Ta N Ta N Ta N Ta N Ta N Ta N Ta N Ta N Ta N Ta N Ta N Ta N Ta N Ta N Ta N Ta N Ta N Ta N Ta N Ta N Ta N Ta N Ta N Ta N Ta N Ta N Ta N Ta N Ta N Ta N Ta N", "substrate_atoms": 48, "positions_from_the_learned_potential_A": [[0.0, 2.27, 7.23], [2.07, 8.54, 7.21], [2.07, 3.98, 7.65], [4.14, 5.89, 7.64], [2.07, 4.09, 10.28], [0.0, 1.41, 10.38], [8.28, 5.98, 10.39], [2.07, 7.82, 10.61], [0.0, 5.89, 13.16], [2.07, 3.3, 13.37], [2.07, 7.8, 13.37], [4.14, 0.71, 13.59], [2.07, 7.79, 16.2], [0.0, 5.2, 16.41], [0.0, 0.7, 16.41], [2.07, 2.61, 16.62], [8.27, 0.67, 19.15], [2.07, 7.02, 19.35], [2.07, 2.55, 19.35], [4.14, 4.39, 19.63], [2.07, 2.45, 22.06], [0.04, 8.94, 22.43], [0.12, 4.28, 22.41], [2.07, 6.13, 22.37], [4.14, 2.27, 7.23], [6.21, 8.54, 7.21], [6.21, 3.98, 7.65], [0.0, 5.89, 7.64], [6.21, 4.09, 10.28], [4.14, 1.41, 10.38], [4.14, 5.98, 10.39], [6.21, 7.82, 10.61], [4.14, 5.89, 13.16], [6.21, 3.3, 13.37], [6.21, 7.8, 13.37], [8.28, 0.71, 13.59], [6.21, 7.79, 16.2], [4.14, 5.2, 16.41], [4.14, 0.7, 16.41], [6.21, 2.61, 16.62], [4.14, 0.67, 19.15], [6.21, 7.06, 19.31], [6.21, 2.56, 19.42], [8.26, 4.39, 19.64], [6.2, 2.58, 22.15], [4.09, 8.94, 22.42], [4.01, 4.28, 22.39], [6.2, 6.16, 22.34], [0.66, 8.99, 35.99], [2.04, 1.48, 35.16], [0.66, 1.48, 33.46], [2.04, 2.98, 32.62], [0.66, 8.98, 30.92], [2.04, 1.48, 30.08], [0.66, 1.48, 28.38], [2.04, 2.98, 27.55], [0.67, 2.96, 25.78], [2.04, 1.45, 25.2], [0.66, 5.99, 35.99], [2.04, 7.49, 35.16], [0.66, 7.48, 33.46], [2.04, 8.98, 32.62], [0.66, 5.98, 30.92], [2.04, 7.48, 30.08], [0.66, 7.47, 28.38], [2.04, 8.99, 27.58], [0.67, 8.98, 25.84], [2.04, 7.49, 25.23], [0.66, 2.98, 35.99], [2.04, 4.49, 35.16], [0.66, 4.48, 33.46], [2.04, 5.98, 32.62], [0.66, 2.98, 30.92], [2.04, 4.48, 30.08], [0.66, 4.49, 28.37], [2.04, 5.97, 27.54], [0.64, 5.98, 25.81], [2.04, 4.46, 25.17], [3.42, 8.99, 35.99], [4.8, 1.48, 35.16], [3.42, 1.48, 33.46], [4.8, 2.98, 32.62], [3.42, 8.98, 30.92], [4.8, 1.48, 30.08], [3.43, 1.48, 28.38], [4.82, 3.0, 27.48], [3.42, 2.96, 25.78], [4.8, 1.45, 25.13], [3.42, 5.99, 35.99], [4.8, 7.49, 35.16], [3.42, 7.48, 33.46], [4.8, 8.98, 32.62], [3.42, 5.98, 30.92], [4.8, 7.48, 30.08], [3.43, 7.46, 28.38], [4.81, 8.97, 27.54], [3.41, 8.98, 25.84], [4.8, 7.5, 25.07], [3.42, 2.98, 35.99], [4.8, 4.49, 35.16], [3.42, 4.48, 33.46], [4.8, 5.98, 32.62], [3.42, 2.98, 30.92], [4.8, 4.48, 30.08], [3.43, 4.49, 28.37], [4.76, 5.98, 27.58], [3.45, 5.98, 25.8], [4.77, 4.48, 24.9], [6.18, 8.99, 35.99], [7.56, 1.48, 35.16], [6.18, 1.48, 33.46], [7.56, 2.98, 32.62], [6.18, 8.98, 30.92], [7.56, 1.48, 30.08], [6.18, 1.49, 28.36], [7.54, 3.0, 27.49], [6.18, 2.94, 25.68], [7.56, 1.45, 25.13], [6.18, 5.99, 35.99], [7.56, 7.49, 35.16], [6.18, 7.48, 33.46], [7.56, 8.98, 32.62], [6.18, 5.98, 30.92], [7.56, 7.48, 30.08], [6.18, 7.45, 28.37], [7.55, 8.97, 27.54], [6.18, 9.0, 25.8], [7.56, 7.5, 25.08], [6.18, 2.98, 35.99], [7.56, 4.49, 35.16], [6.18, 4.48, 33.46], [7.56, 5.98, 32.62], [6.18, 2.98, 30.92], [7.56, 4.48, 30.08], [6.18, 4.51, 28.34], [7.6, 5.98, 27.58], [6.18, 6.06, 24.67], [7.6, 4.48, 24.91]], "relaxed_positions_A": [[0.0, 2.27, 7.23], [2.07, 8.54, 7.21], [2.07, 3.98, 7.65], [4.14, 5.89, 7.64], [2.07, 4.09, 10.28], [0.0, 1.41, 10.38], [8.28, 5.98, 10.39], [2.07, 7.82, 10.61], [0.0, 5.89, 13.16], [2.07, 3.3, 13.37], [2.07, 7.8, 13.37], [4.14, 0.71, 13.59], [2.07, 7.79, 16.2], [0.0, 5.2, 16.41], [0.0, 0.7, 16.41], [2.07, 2.61, 16.62], [8.28, 0.64, 19.23], [2.07, 7.04, 19.39], [2.06, 2.55, 19.41], [4.15, 4.45, 19.66], [2.06, 2.48, 22.21], [0.04, 8.97, 22.52], [0.1, 4.36, 22.45], [2.06, 6.25, 22.47], [4.14, 2.27, 7.23], [6.21, 8.54, 7.21], [6.21, 3.98, 7.65], [0.0, 5.89, 7.64], [6.21, 4.09, 10.28], [4.14, 1.41, 10.38], [4.14, 5.98, 10.39], [6.21, 7.82, 10.61], [4.14, 5.89, 13.16], [6.21, 3.3, 13.37], [6.21, 7.8, 13.37], [8.28, 0.71, 13.59], [6.21, 7.79, 16.2], [4.14, 5.2, 16.41], [4.14, 0.7, 16.41], [6.21, 2.61, 16.62], [4.13, 0.64, 19.23], [6.2, 7.07, 19.36], [6.2, 2.55, 19.47], [8.26, 4.46, 19.67], [6.2, 2.57, 22.25], [4.08, 8.97, 22.52], [4.03, 4.36, 22.44], [6.2, 6.3, 22.51], [0.67, 9.04, 36.17], [2.05, 1.53, 35.34], [0.67, 1.53, 33.64], [2.05, 3.03, 32.79], [0.67, 9.03, 31.1], [2.05, 1.53, 30.25], [0.66, 1.54, 28.55], [2.05, 3.03, 27.72], [0.67, 3.02, 25.97], [2.05, 1.5, 25.4], [0.67, 6.03, 36.17], [2.05, 7.54, 35.34], [0.67, 7.53, 33.64], [2.05, 9.03, 32.79], [0.67, 6.03, 31.1], [2.05, 7.53, 30.25], [0.67, 7.52, 28.57], [2.05, 9.03, 27.75], [0.68, 9.03, 26.03], [2.05, 7.53, 25.45], [0.67, 3.03, 36.17], [2.05, 4.53, 35.34], [0.67, 4.53, 33.64], [2.05, 6.03, 32.79], [0.67, 3.03, 31.1], [2.05, 4.53, 30.25], [0.67, 4.53, 28.56], [2.05, 6.02, 27.73], [0.64, 6.03, 26.03], [2.05, 4.54, 25.38], [3.43, 9.04, 36.17], [4.81, 1.53, 35.34], [3.43, 1.53, 33.64], [4.81, 3.03, 32.79], [3.43, 9.03, 31.1], [4.81, 1.53, 30.25], [3.43, 1.54, 28.55], [4.83, 3.06, 27.65], [3.42, 3.02, 25.97], [4.81, 1.51, 25.3], [3.43, 6.03, 36.17], [4.81, 7.54, 35.34], [3.43, 7.53, 33.64], [4.81, 9.03, 32.79], [3.43, 6.03, 31.1], [4.81, 7.53, 30.25], [3.43, 7.52, 28.57], [4.83, 9.02, 27.7], [3.42, 9.03, 26.03], [4.81, 7.55, 25.27], [3.43, 3.03, 36.17], [4.81, 4.53, 35.34], [3.43, 4.53, 33.64], [4.81, 6.03, 32.79], [3.43, 3.03, 31.1], [4.81, 4.53, 30.25], [3.43, 4.53, 28.56], [4.76, 6.03, 27.78], [3.46, 6.03, 26.02], [4.78, 4.54, 25.12], [6.19, 9.04, 36.17], [7.57, 1.53, 35.34], [6.19, 1.53, 33.64], [7.57, 3.03, 32.79], [6.19, 9.03, 31.1], [7.57, 1.53, 30.25], [6.19, 1.54, 28.52], [7.54, 3.06, 27.65], [6.19, 3.01, 25.87], [7.57, 1.51, 25.3], [6.19, 6.03, 36.17], [7.57, 7.54, 35.34], [6.19, 7.53, 33.64], [7.57, 9.03, 32.79], [6.19, 6.03, 31.1], [7.57, 7.53, 30.25], [6.19, 7.48, 28.54], [7.55, 9.02, 27.7], [6.19, 9.08, 25.97], [7.57, 7.55, 25.27], [6.19, 3.03, 36.17], [7.57, 4.53, 35.34], [6.19, 4.53, 33.64], [7.57, 6.03, 32.79], [6.19, 3.03, 31.1], [7.57, 4.53, 30.25], [6.19, 4.57, 28.52], [7.61, 6.03, 27.78], [6.19, 6.12, 24.84], [7.6, 4.54, 25.12]], "largest_force_eV_per_A": 0.076}, "run_times": ["structure search with the learned potential PET-MAD and D3 (138 atoms): 216 s on 16 vCPUs (AMD EPYC).", "r²SCAN+rVV10 potentials and edges of a bulk crystal in our DFT code (4 atoms): 11 s on 16 vCPUs (AMD EPYC).", "HSE06 band edges of a bulk crystal in our DFT code (4 atoms): 29 s on 16 vCPUs (AMD EPYC).", "r²SCAN+rVV10 relaxation of a slab in our DFT code, 3 runs (48 to 138 atoms): 74 to 1,160 s each on 16 vCPUs (AMD EPYC, Intel Xeon).", "r²SCAN+rVV10 single point of a slab in our DFT code, 3 runs (48 to 138 atoms): 48 to 253 s each on 16 vCPUs (AMD EPYC, Intel Xeon)."]}